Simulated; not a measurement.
{"formula": "Sr2CeCu2S5", "space_group": "C2/m", "property": "Bader charges", "method": {"name": "r²SCAN, with Bader's analysis of the density", "program": "our DFT code", "known_error": "In our tests on over 100 crystals, our DFT code's and VASP's mean charges of an element differed by 0.01 e in the median, and by about 0.3 e at most, in perchlorates, where our DFT code's match a calculation with all the electrons."}, "notes": ["Sites are numbered by element in the order of the structure's list, and are given only where an element's atoms differ by 0.05 e or more.", "A Bader charge is not an oxidation state: in a salt it's usually smaller, and in an alloy it also counts how the atoms share the space.", "Our own script averages the atoms' charges, and gives any maximum of the density on a bond between two like atoms of a non-metal or metalloid to those atoms.", "The remaining notes are on the crystal's structure and ground state.", "r²SCAN leaves the 4f electron of trivalent Ce at the Fermi level, which can make an insulator a metal. A partly filled 4f shell has several states in r²SCAN, and a calculation can end in one that is up to 0.1 eV per atom above the lowest.", "r²SCAN puts Cu's and Ag's filled d levels too high, so such a compound's gap is typically 0.6 to 1.1 eV too narrow, and can close."], "caution": "The crystal's structure or ground state is in some doubt; see the notes after the results.", "values": {"mean_charges_e": {"Sr": 1.55, "Ce": 1.89, "Cu": 0.47, "S": -1.19}, "charges_of_unlike_sites_e": {"S1": -1.29, "S2": -1.15, "S3": -1.18}, "mean_basin_volumes_Å3": {"Sr": 18.8, "Ce": 18.0, "Cu": 13.2, "S": 27.4}}, "structure": {"cell": {"a": 13.052, "b": 3.999, "c": 9.296, "beta": 115.61}, "sites": [["Sr", "4i", 0.1719, 0, 0.6942], ["Ce", "2a", 0, 0, 0], ["Cu", "4i", 0.4417, 0, 0.7014], ["S", "2d", 0, 0.5, 0.5], ["S", "4i", 0.155, 0, 0.3103], ["S", "4i", 0.3842, 0, 0.0744]], "relaxed_in": "r²SCAN", "starting_structure": "a guess, made by putting other elements into another crystal's structure, and relaxing or resizing it with learned potentials"}, "ground_state": {"method": "r²SCAN", "program": "our DFT code", "energy_above_hull_meV_per_atom": 0, "magnetic_order": "none"}, "notes_on_the_results": {"notes": ["The remaining notes are on the crystal's structure and ground state.", "Its Ce comes out tetravalent, with no moment, which is doubtful in a compound without N, O, F or Cl: in our tests Ce was trivalent in all 30 such compounds that had a gap and a measured structure, though most of their formulas ask for that. So the real crystal, if it exists, may have moments on Ce, and then a narrower gap or none, whatever the method's usual error."]}, "run_times": {"this_property": ["Our DFT code, r²SCAN single point with Bader charges (10 atoms, 200 k-points): 80 s on 4 vCPUs (Intel Xeon)."]}}